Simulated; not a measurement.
{"material": "Pmc2₁ AlGaN₂(100) [wurtzite (11-20)] on Fdd2 TiP₂S₆(100)", "family": "junctions of semiconductors and insulators", "design": {"substrate": "TiP2S6", "film": "AlGaN2", "fit": 1}, "method": "One abrupt interface between two stoichiometric slabs in vacuum, at 0 K, with the film strained to the substrate. Indices are on the axes of each space group's standard setting. Each crystal was relaxed beforehand in r²SCAN+rVV10 in VASP. The learned potential PET-MAD ranked its faces and endings, and with D3 chose the arrangement, and but for magnetic metals and some other magnets set the film's thinning and inner displacements and each slab's far face, which DFT holds as they are. r²SCAN+rVV10 in our DFT code (PAW, 480 eV, dipole correction) relaxed up to 6 Å on each side of the interface, and the same atoms of each slab alone, for up to three pairs of endings. The values are those of the pair with the highest work of separation less the cost of its two cuts, which is the potential's less what the bare slabs gain in DFT. Band edges are those of the unstrained bulk crystals in HSE06, plus any spin–orbit shift from r²SCAN in VASP, lined up by the atoms' potentials in each slab's middle, and followed to the interface along any field there.", "check_against_measurements": {"summary": "The valence offsets were compared with published measurements on 103 pairs, whatever face was measured, and the conduction offsets on 40, many of them derived from measured gaps. They were 0.91 and 0.93 eV off (root mean square). Half of the valence offsets were within 0.38 eV, but 19 missed by over 1 eV, and the worst by 3.9 eV. Sorted afterwards, those with a face that is said to be made neutral by a partly filled plane, or with a warning of a field, did no better than predicting no change, and those with a gap of over 6 eV were about 1.2 eV off. The work and the dipole are unchecked. About a fifth of the library was added after this comparison: most of its magnets, ordered alloys and semimetals, every crystal of over 24 atoms, and those with Pr, Nd or a noble gas.", "properties": {"valence offset": {"bar": "missed, with a mean error in a change of 0.92 eV, against a bar of 0.35 and 1.76 for predicting no change", "least_change_taken_as_resolved": "0.95 eV"}, "conduction offset": {"bar": "missed, with a mean error in a change of 0.70 eV, against a bar of 0.35 and 1.42 for predicting no change", "least_change_taken_as_resolved": "0.95 eV"}}}, "known_limit": "Our DFT code often warns that a k-mesh, which is shifted off Γ, lacks the crystal's symmetry. For 107 bulk crystals with that warning, the HSE06 gaps were within 0.1 eV of VASP's. Its effect on the slabs is untested.", "warnings": ["Under this face, AlGaN₂'s ordered cell has planes with unlike shares of Ga and Al, where a random alloy's are alike. So its bare levels and the values belong to this ordering and ending, and needn't be the alloy's.", "AlGaN₂ is a small ordered cell, which stands for a crystal whose mixed atoms are usually disordered. Its gap and band edges may differ from a random one's by a few tenths of an eV.", "Nothing tests how far the two crystals would react in time, or whether this interface could be grown. Other faces, endings or oxygen contents can give very different values."], "caution": "Some of these results are doubtful; see the notes after them.", "substrate": {"formula": "TiP2S6", "space_group": "Fdd2", "lattice_lengths_A": [7.633, 11.07, 21.064], "face": "(100)", "cells_in_the_ending": 1, "outer_planes_before_relaxing": "S₂, P at 1.2 Å, TiS₄ at 2.0 Å, P₂ at 3.0 Å (the cut goes through a plane of TiS₆, and leaves it partly filled, with S₂)", "on_the_relaxed_bare_face": "each element's outermost atom lies at a depth of 0.0 Å for S, 1.1 Å for P and 2.2 Å for Ti", "hse06_gap_eV": 2.33, "r2scan_rvv10_gap_without_spin_orbit_coupling_eV": 1.57, "spin_orbit_coupling_included": false, "bare_ionisation_energy_eV": 7.03, "bare_electron_affinity_eV": 4.71}, "film": {"formula": "AlGaN2", "space_group": "Pmc2_1", "lattice_lengths_A": [3.141, 5.435, 5.088], "face": "(100)", "cells_in_the_ending": 1, "outer_planes_before_relaxing": "Al₂N₂, Ga₂N₂ at 1.6 Å", "on_the_relaxed_bare_face": "each element's outermost atom lies at a depth of 0.0 Å for N, 0.2 Å for Al and 1.5 Å for Ga", "note": "The lattice lengths are the unstrained crystal's, and the bare levels the strained film's.", "hse06_gap_eV": 4.39, "r2scan_rvv10_gap_without_spin_orbit_coupling_eV": 3.55, "spin_orbit_coupling_included": true, "bare_ionisation_energy_eV": 6.78, "bare_electron_affinity_eV": 2.4}, "fit": "4 cells of AlGaN₂(100) on 1 of TiP₂S₆(100), with [010] along [010], in 116.6 Å² and 282 atoms; the film is strained by +3.5% and +1.8% in the plane and −1.2% along its normal", "values": {"valence_offset_eV": -0.26, "conduction_offset_eV": 1.81, "work_of_separation_J_per_m2": 0.64, "shortest_distance_across_A": 1.67, "interface_dipole_eV": -0.51, "alignment": "straddling (type I), with the lower conduction edge in TiP₂S₆ and the higher valence edge in TiP₂S₆"}, "standard_errors": {}, "definitions": {"valence_offset_eV": "The film's valence edge less the substrate's.", "conduction_offset_eV": "The film's conduction edge less the substrate's.", "work_of_separation_J_per_m2": "The energy to part the interface into two relaxed slabs, with the film still strained.", "shortest_distance_across_A": "The shortest distance between an atom of the substrate and one of the film.", "interface_dipole_eV": "How far joining raises the film's levels against the substrate's, from where a common vacuum level puts them."}, "search": ["the learned potential PET-MAD, with D3's dispersion, relaxed 32 placings of 2 pairs of endings, and has a work of separation of 0.64 J/m² for this one", "TiP₂S₆ ends, before relaxing and in one cell of its face, in S₂, P at 1.2 Å, TiS₄ at 2.0 Å, P₂ at 3.0 Å (the cut goes through a plane of TiS₆, and leaves it partly filled, with S₂)", "AlGaN₂ ends, before relaxing and in one cell of its face, in Al₂N₂, Ga₂N₂ at 1.6 Å", "AlGaN₂'s indices are on its ordered cell's axes, and its (100) is the (11-20) face of its parent wurtzite"], "other_endings": ["in the same DFT with AlGaN₂ ending in Ga₂N₂, Al₂N₂ at 1.6 Å, which ranks 0.37 J/m² behind: valence offset +0.35 eV, conduction offset +2.41 eV, dipole +0.41 eV and work of separation 0.26 J/m², with a bare ionisation energy of 7.10 eV for AlGaN₂ and Ga–S nearest across (its joined cell's furthest atom, of Ti, moved 1.63 Å; less sure, for a rearranged joined cell and a rearranged bare slab)"], "bonding": "shortest distance across 1.67 Å (N–P, the film's atom first); contacts within 1.17 times their covalent radii and 0.7 Å of both atoms' shortest: N–P 0.9 per nm² at 1.67 Å, N–Ti 0.9 per nm² at 2.16 Å, Al–S 3.4 per nm² at 2.23–2.43 Å, Al–Ti 0.9 per nm² at 2.74 Å", "structure": {"cell_A": [[11.07, 0.0, 0.0], [-5.535, 10.532, 0.0], [0.0, 0.0, 51.84]], "symbols": "S S P S S Ti S S P P S S S Ti S S S P P S S S Ti S S S P P S S S Ti S S S P P S S S Ti S S S P P S S S Ti S S S P P S S S Ti S S S P P S S S Ti S S S P P S S S Ti S S S P P S S Ti S S P S S Ga Ga N N Al Al N N Ga Ga N N Al Al N N Ga Ga N N Al Al N N Ga Ga N N Al Al N N Ga Ga N N Al Al N N Ga Ga N N Al Al N N Ga Ga N N Al Al N N Ga Ga N N Al Al N N Ga Ga N N Al Al N N Ga Ga N N Al Al N N Ga Ga N N Al Al N N Ga Ga N N Al Al N N Ga Ga N N Al Al N N Ga Ga N N Al Al N N Ga Ga N N Al Al N N Ga Ga N N Al Al N N Ga Ga N N Al Al N N Ga Ga N N Al Al N N Ga Ga N N Al Al N N Ga Ga N N Al Al N N Ga Ga N N Al Al N N Ga Ga N N Al Al N N Ga Ga N N Al Al N N Ga Ga N N Al Al N N", "substrate_atoms": 90, "positions_from_the_learned_potential_A": [[7.41, 0.26, 6.62], [8.14, 3.62, 6.9], [7.43, 1.81, 7.72], [5.14, 5.65, 8.16], [5.78, 2.41, 8.78], [7.09, 4.41, 8.78], [-0.29, 1.65, 8.64], [5.67, 8.95, 8.51], [8.92, 1.78, 9.41], [5.96, 7.12, 9.27], [8.62, 3.55, 10.41], [2.42, 0.29, 10.21], [-3.23, 6.52, 9.73], [11.05, 0.0, 10.4], [2.9, 7.03, 10.61], [8.65, 0.18, 10.61], [2.54, 3.62, 10.52], [4.83, 7.13, 11.18], [2.09, 1.85, 11.42], [5.47, 8.81, 12.12], [0.33, 5.54, 12.17], [0.23, 1.64, 12.2], [2.75, 5.27, 12.3], [5.33, 1.66, 12.43], [5.2, 5.48, 12.28], [0.22, 8.88, 12.45], [3.46, 1.86, 13.16], [0.7, 7.12, 13.37], [3.02, 3.61, 14.08], [7.96, 0.27, 14.09], [2.56, 6.91, 14.12], [5.54, 0.01, 14.22], [-2.56, 6.91, 14.32], [3.11, 0.27, 14.34], [8.05, 3.61, 14.36], [-0.7, 7.12, 15.07], [7.61, 1.86, 15.27], [-0.25, 8.88, 15.98], [5.88, 5.54, 16.0], [5.75, 1.64, 16.03], [-2.77, 5.27, 16.13], [-0.21, 1.64, 16.22], [-0.34, 5.54, 16.25], [5.79, 8.88, 16.27], [9.0, 1.86, 16.98], [6.23, 7.12, 17.18], [8.56, 3.61, 17.89], [2.43, 0.27, 17.91], [-2.98, 6.91, 17.93], [0.0, 0.01, 18.03], [2.98, 6.91, 18.13], [8.64, 0.27, 18.16], [2.51, 3.61, 18.17], [4.84, 7.12, 18.89], [2.07, 1.86, 19.09], [5.28, 8.88, 19.8], [0.34, 5.54, 19.82], [0.21, 1.64, 19.84], [2.77, 5.27, 19.94], [5.32, 1.64, 20.04], [5.19, 5.54, 20.07], [0.25, 8.88, 20.08], [3.46, 1.86, 20.79], [0.72, 7.13, 21.0], [3.01, 3.61, 21.71], [7.97, 0.14, 21.8], [2.59, 6.94, 21.72], [5.53, 0.01, 21.83], [-2.46, 6.87, 22.09], [3.12, 0.28, 22.0], [8.45, 3.39, 22.04], [-0.59, 7.17, 22.79], [7.68, 1.75, 22.96], [-0.17, 8.94, 23.68], [6.2, 5.11, 23.51], [5.75, 1.74, 23.53], [-2.5, 5.1, 23.75], [10.44, 0.39, 24.5], [-0.15, 5.64, 24.0], [4.94, 7.97, 24.01], [8.88, 1.57, 24.86], [6.08, 6.57, 24.92], [-1.78, 3.45, 25.41], [-3.05, 6.66, 25.64], [4.0, 9.17, 26.01], [2.99, 6.2, 26.1], [7.69, 0.45, 26.15], [4.94, 5.69, 26.63], [6.1, 9.02, 26.71], [5.66, 3.83, 26.44], [6.02, 5.47, 45.05], [1.95, 2.84, 45.05], [5.83, 3.65, 45.22], [2.14, 1.02, 45.21], [4.88, 2.97, 43.77], [3.1, 5.6, 43.77], [4.86, 1.04, 43.75], [3.12, 3.67, 43.75], [5.84, 5.59, 42.15], [2.14, 2.96, 42.16], [5.8, 3.58, 42.18], [2.18, 0.95, 42.18], [4.9, 2.96, 40.63], [3.08, 5.59, 40.62], [4.86, 1.02, 40.63], [3.12, 3.66, 40.63], [5.83, 5.59, 39.08], [2.15, 2.97, 39.08], [5.81, 3.58, 39.08], [2.17, 0.96, 39.08], [4.9, 2.96, 37.53], [3.08, 5.6, 37.53], [4.87, 1.02, 37.53], [3.13, 3.66, 37.53], [5.83, 5.59, 35.98], [2.15, 2.97, 35.98], [5.81, 3.58, 35.98], [2.17, 0.96, 35.98], [4.9, 2.96, 34.42], [3.08, 5.6, 34.42], [4.87, 1.02, 34.42], [3.13, 3.66, 34.42], [5.83, 5.58, 32.87], [2.15, 2.96, 32.89], [5.81, 3.59, 32.88], [2.16, 0.96, 32.89], [4.89, 2.94, 31.34], [3.08, 5.58, 31.32], [4.87, 1.01, 31.33], [3.11, 3.65, 31.36], [5.9, 5.51, 29.8], [2.14, 2.95, 29.77], [5.82, 3.57, 29.8], [2.14, 0.96, 29.8], [4.74, 2.91, 28.34], [2.99, 5.48, 28.33], [4.81, 1.1, 28.28], [3.1, 3.7, 28.36], [0.49, 5.47, 45.05], [7.49, 2.84, 45.05], [0.3, 3.65, 45.22], [7.68, 1.02, 45.21], [-0.66, 2.97, 43.77], [-2.44, 5.6, 43.77], [10.4, 1.04, 43.75], [8.65, 3.67, 43.75], [0.3, 5.59, 42.15], [7.67, 2.96, 42.16], [0.26, 3.58, 42.18], [7.71, 0.95, 42.18], [-0.63, 2.96, 40.63], [-2.46, 5.59, 40.62], [10.39, 1.02, 40.63], [8.66, 3.66, 40.63], [0.3, 5.59, 39.08], [7.68, 2.97, 39.08], [0.27, 3.58, 39.08], [7.7, 0.96, 39.08], [-0.63, 2.96, 37.53], [-2.46, 5.6, 37.53], [10.4, 1.02, 37.53], [8.66, 3.66, 37.53], [0.3, 5.59, 35.98], [7.68, 2.97, 35.98], [0.27, 3.58, 35.98], [7.7, 0.96, 35.98], [-0.63, 2.96, 34.42], [-2.46, 5.6, 34.42], [10.4, 1.02, 34.42], [8.66, 3.66, 34.42], [0.31, 5.6, 32.87], [7.68, 2.96, 32.88], [0.28, 3.59, 32.89], [7.71, 0.95, 32.87], [-0.64, 2.97, 31.36], [-2.44, 5.59, 31.33], [10.4, 1.03, 31.34], [8.65, 3.65, 31.34], [0.29, 5.61, 29.72], [7.67, 2.96, 29.73], [0.29, 3.62, 29.8], [7.7, 0.95, 29.75], [-0.8, 2.9, 28.48], [-2.31, 5.53, 28.36], [10.37, 1.12, 28.31], [8.7, 3.74, 28.34], [0.49, 0.2, 45.05], [1.95, 8.1, 45.05], [5.83, 8.91, 45.22], [2.14, 6.28, 45.21], [4.88, 8.23, 43.77], [8.63, 0.34, 43.77], [4.86, 6.3, 43.75], [3.12, 8.94, 43.75], [0.3, 0.33, 42.15], [2.14, 8.23, 42.16], [5.8, 8.85, 42.18], [2.18, 6.22, 42.18], [4.9, 8.22, 40.63], [8.61, 0.33, 40.62], [4.86, 6.29, 40.63], [3.12, 8.93, 40.63], [0.3, 0.32, 39.08], [2.15, 8.23, 39.08], [5.81, 8.85, 39.08], [2.17, 6.23, 39.08], [4.9, 8.22, 37.53], [8.61, 0.33, 37.53], [4.87, 6.28, 37.53], [3.13, 8.93, 37.53], [0.3, 0.32, 35.98], [2.15, 8.23, 35.98], [5.81, 8.85, 35.98], [2.17, 6.23, 35.98], [4.9, 8.22, 34.42], [8.61, 0.33, 34.42], [4.87, 6.28, 34.42], [3.13, 8.93, 34.42], [0.3, 0.33, 32.88], [2.16, 8.23, 32.86], [5.82, 8.85, 32.9], [2.18, 6.23, 32.86], [4.91, 8.22, 31.37], [8.62, 0.34, 31.32], [4.86, 6.28, 31.28], [3.13, 8.93, 31.27], [0.3, 0.35, 29.74], [2.18, 8.26, 29.67], [5.85, 8.86, 29.87], [2.16, 6.28, 29.75], [4.95, 8.2, 28.43], [8.74, 0.33, 28.32], [4.91, 6.26, 28.21], [3.28, 8.97, 28.09], [6.02, 0.2, 45.05], [-3.58, 8.1, 45.05], [0.3, 8.91, 45.22], [7.68, 6.28, 45.21], [-0.66, 8.23, 43.77], [3.1, 0.34, 43.77], [-0.67, 6.3, 43.75], [-2.42, 8.94, 43.75], [5.84, 0.33, 42.15], [-3.4, 8.23, 42.16], [0.26, 8.85, 42.18], [7.71, 6.22, 42.18], [-0.63, 8.22, 40.63], [3.08, 0.33, 40.62], [-0.68, 6.29, 40.63], [-2.41, 8.93, 40.63], [5.83, 0.32, 39.08], [-3.39, 8.23, 39.08], [0.27, 8.85, 39.08], [7.7, 6.23, 39.08], [-0.63, 8.22, 37.53], [3.08, 0.33, 37.53], [-0.67, 6.28, 37.53], [-2.41, 8.93, 37.53], [5.83, 0.32, 35.98], [-3.39, 8.23, 35.98], [0.27, 8.85, 35.98], [7.7, 6.23, 35.98], [-0.63, 8.22, 34.42], [3.08, 0.33, 34.42], [-0.67, 6.28, 34.42], [-2.41, 8.93, 34.42], [5.84, 0.33, 32.87], [-3.38, 8.22, 32.88], [0.29, 8.85, 32.88], [7.7, 6.22, 32.87], [-0.61, 8.23, 31.34], [3.08, 0.32, 31.36], [-0.66, 6.3, 31.32], [-2.39, 8.92, 31.35], [5.83, 0.36, 29.7], [-3.37, 8.24, 29.76], [0.34, 8.87, 29.74], [7.7, 6.24, 29.75], [-0.79, 8.13, 28.45], [3.26, 0.24, 28.49], [-0.7, 6.35, 28.25], [-2.35, 8.99, 28.33]], "relaxed_positions_A": [[7.41, 0.26, 6.62], [8.14, 3.62, 6.9], [7.43, 1.81, 7.72], [5.14, 5.65, 8.16], [5.78, 2.41, 8.78], [7.09, 4.41, 8.78], [-0.29, 1.65, 8.64], [5.67, 8.95, 8.51], [8.92, 1.78, 9.41], [5.96, 7.12, 9.27], [8.62, 3.55, 10.41], [2.42, 0.29, 10.21], [-3.23, 6.52, 9.73], [11.05, 0.0, 10.4], [2.9, 7.03, 10.61], [8.65, 0.18, 10.61], [2.54, 3.62, 10.52], [4.83, 7.13, 11.18], [2.09, 1.85, 11.42], [5.47, 8.81, 12.12], [0.33, 5.54, 12.17], [0.23, 1.64, 12.2], [2.75, 5.27, 12.3], [5.33, 1.66, 12.43], [5.2, 5.48, 12.28], [0.22, 8.88, 12.45], [3.46, 1.86, 13.16], [0.7, 7.12, 13.37], [3.02, 3.61, 14.08], [7.96, 0.27, 14.09], [2.56, 6.91, 14.12], [5.54, 0.01, 14.22], [-2.56, 6.91, 14.32], [3.11, 0.27, 14.34], [8.05, 3.61, 14.36], [-0.7, 7.12, 15.07], [7.61, 1.86, 15.27], [-0.25, 8.88, 15.98], [5.88, 5.54, 16.0], [5.75, 1.64, 16.03], [-2.77, 5.27, 16.13], [-0.21, 1.64, 16.22], [-0.34, 5.54, 16.25], [5.79, 8.88, 16.27], [9.0, 1.86, 16.98], [6.23, 7.12, 17.18], [8.56, 3.61, 17.89], [2.43, 0.27, 17.91], [-2.98, 6.91, 17.93], [0.0, 0.01, 18.03], [2.98, 6.91, 18.13], [8.64, 0.27, 18.16], [2.51, 3.61, 18.17], [4.84, 7.12, 18.89], [2.07, 1.86, 19.09], [5.28, 8.88, 19.8], [0.34, 5.54, 19.82], [0.21, 1.64, 19.84], [2.77, 5.27, 19.94], [5.32, 1.64, 20.04], [5.19, 5.54, 20.07], [0.25, 8.88, 20.08], [3.46, 1.86, 20.79], [0.71, 7.13, 21.0], [3.01, 3.62, 21.7], [7.98, 0.12, 21.81], [2.59, 6.92, 21.73], [5.54, 0.02, 21.84], [-2.48, 6.85, 22.05], [3.12, 0.29, 22.01], [8.44, 3.37, 22.02], [-0.61, 7.15, 22.77], [7.71, 1.74, 22.97], [-0.22, 8.93, 23.65], [6.19, 5.06, 23.51], [5.76, 1.73, 23.54], [-2.52, 5.1, 23.73], [10.45, 0.39, 24.54], [-0.14, 5.61, 23.97], [4.92, 7.94, 23.97], [8.88, 1.56, 24.87], [6.07, 6.55, 24.88], [-1.83, 3.45, 25.43], [-3.06, 6.69, 25.58], [3.98, 9.11, 26.04], [3.0, 6.27, 26.1], [7.68, 0.44, 26.14], [4.95, 5.71, 26.64], [6.09, 9.0, 26.69], [5.65, 3.84, 26.43], [6.02, 5.47, 45.06], [1.95, 2.84, 45.06], [5.83, 3.65, 45.23], [2.14, 1.02, 45.23], [4.88, 2.97, 43.78], [3.1, 5.6, 43.78], [4.86, 1.04, 43.76], [3.12, 3.67, 43.76], [5.84, 5.59, 42.17], [2.14, 2.96, 42.17], [5.8, 3.58, 42.19], [2.18, 0.95, 42.19], [4.9, 2.96, 40.64], [3.08, 5.59, 40.64], [4.86, 1.02, 40.64], [3.12, 3.66, 40.64], [5.83, 5.59, 39.09], [2.15, 2.97, 39.09], [5.81, 3.58, 39.09], [2.17, 0.96, 39.09], [4.91, 2.96, 37.54], [3.08, 5.6, 37.54], [4.87, 1.02, 37.54], [3.13, 3.66, 37.54], [5.83, 5.59, 35.99], [2.15, 2.97, 35.99], [5.81, 3.58, 35.99], [2.17, 0.96, 35.99], [4.91, 2.96, 34.44], [3.08, 5.6, 34.44], [4.87, 1.02, 34.44], [3.13, 3.66, 34.44], [5.83, 5.58, 32.88], [2.15, 2.96, 32.9], [5.81, 3.58, 32.89], [2.16, 0.96, 32.9], [4.89, 2.94, 31.35], [3.08, 5.58, 31.33], [4.87, 1.01, 31.34], [3.12, 3.66, 31.37], [5.91, 5.51, 29.81], [2.14, 2.95, 29.78], [5.81, 3.57, 29.8], [2.15, 0.95, 29.8], [4.74, 2.91, 28.34], [3.0, 5.48, 28.33], [4.82, 1.1, 28.28], [3.1, 3.71, 28.36], [0.49, 5.47, 45.06], [7.49, 2.84, 45.06], [0.3, 3.65, 45.23], [7.68, 1.02, 45.23], [-0.65, 2.97, 43.78], [-2.44, 5.6, 43.78], [10.4, 1.04, 43.76], [8.65, 3.67, 43.76], [0.3, 5.59, 42.17], [7.67, 2.96, 42.17], [0.26, 3.58, 42.19], [7.71, 0.95, 42.19], [-0.63, 2.96, 40.64], [-2.46, 5.59, 40.64], [10.39, 1.02, 40.64], [8.66, 3.66, 40.64], [0.3, 5.59, 39.09], [7.68, 2.97, 39.09], [0.27, 3.58, 39.09], [7.7, 0.96, 39.09], [-0.63, 2.96, 37.54], [-2.46, 5.6, 37.54], [10.4, 1.02, 37.54], [8.66, 3.66, 37.54], [0.3, 5.59, 35.99], [7.68, 2.97, 35.99], [0.27, 3.58, 35.99], [7.7, 0.96, 35.99], [-0.63, 2.96, 34.44], [-2.46, 5.6, 34.44], [10.4, 1.02, 34.44], [8.66, 3.66, 34.44], [0.31, 5.59, 32.88], [7.68, 2.96, 32.89], [0.28, 3.59, 32.9], [7.71, 0.95, 32.88], [-0.64, 2.97, 31.37], [-2.44, 5.59, 31.34], [10.4, 1.03, 31.35], [8.65, 3.65, 31.35], [0.29, 5.61, 29.73], [7.67, 2.96, 29.74], [0.29, 3.62, 29.81], [7.7, 0.94, 29.76], [-0.8, 2.9, 28.49], [-2.3, 5.53, 28.38], [10.37, 1.12, 28.31], [8.7, 3.74, 28.34], [0.49, 0.2, 45.06], [1.95, 8.1, 45.06], [5.83, 8.91, 45.23], [2.14, 6.28, 45.23], [4.88, 8.23, 43.78], [8.63, 0.34, 43.78], [4.86, 6.3, 43.76], [3.12, 8.94, 43.76], [0.3, 0.33, 42.17], [2.14, 8.23, 42.17], [5.8, 8.85, 42.19], [2.18, 6.22, 42.19], [4.9, 8.22, 40.64], [8.61, 0.33, 40.64], [4.86, 6.29, 40.64], [3.12, 8.92, 40.64], [0.3, 0.32, 39.09], [2.15, 8.23, 39.09], [5.81, 8.85, 39.09], [2.17, 6.23, 39.09], [4.91, 8.22, 37.54], [8.61, 0.33, 37.54], [4.87, 6.28, 37.54], [3.13, 8.93, 37.54], [0.3, 0.32, 35.99], [2.15, 8.23, 35.99], [5.81, 8.85, 35.99], [2.17, 6.23, 35.99], [4.91, 8.22, 34.44], [8.61, 0.33, 34.44], [4.87, 6.28, 34.44], [3.13, 8.93, 34.44], [0.3, 0.32, 32.89], [2.16, 8.23, 32.87], [5.82, 8.85, 32.91], [2.18, 6.23, 32.87], [4.91, 8.22, 31.38], [8.62, 0.34, 31.33], [4.87, 6.28, 31.29], [3.13, 8.93, 31.28], [0.3, 0.35, 29.75], [2.18, 8.26, 29.68], [5.85, 8.86, 29.88], [2.17, 6.28, 29.76], [4.96, 8.2, 28.43], [8.75, 0.34, 28.33], [4.92, 6.26, 28.21], [3.29, 8.97, 28.08], [6.02, 0.2, 45.06], [-3.58, 8.1, 45.06], [0.3, 8.91, 45.23], [7.68, 6.28, 45.23], [-0.65, 8.23, 43.78], [3.1, 0.34, 43.78], [-0.67, 6.3, 43.76], [-2.42, 8.94, 43.76], [5.84, 0.33, 42.17], [-3.4, 8.23, 42.17], [0.26, 8.85, 42.19], [7.71, 6.22, 42.19], [-0.63, 8.22, 40.64], [3.08, 0.33, 40.64], [-0.68, 6.29, 40.64], [-2.41, 8.92, 40.64], [5.83, 0.32, 39.09], [-3.39, 8.23, 39.09], [0.27, 8.85, 39.09], [7.7, 6.23, 39.09], [-0.63, 8.22, 37.54], [3.08, 0.33, 37.54], [-0.67, 6.28, 37.54], [-2.41, 8.93, 37.54], [5.83, 0.32, 35.99], [-3.39, 8.23, 35.99], [0.27, 8.85, 35.99], [7.7, 6.23, 35.99], [-0.63, 8.22, 34.44], [3.08, 0.33, 34.44], [-0.67, 6.28, 34.44], [-2.41, 8.93, 34.44], [5.84, 0.32, 32.88], [-3.38, 8.22, 32.89], [0.3, 8.85, 32.89], [7.7, 6.22, 32.88], [-0.6, 8.24, 31.35], [3.08, 0.33, 31.37], [-0.66, 6.3, 31.33], [-2.39, 8.92, 31.36], [5.83, 0.36, 29.71], [-3.36, 8.24, 29.77], [0.33, 8.87, 29.74], [7.7, 6.24, 29.76], [-0.8, 8.13, 28.45], [3.26, 0.24, 28.48], [-0.68, 6.35, 28.25], [-2.36, 8.99, 28.33]], "largest_force_eV_per_A": 0.068}, "notes_on_the_results": {"warnings": ["TiP₂S₆'s bare levels, and so the dipole, are those of its partly filled plane, and may be far from a real surface's. So may the line-up, where the crystals hardly bond.", "The joined cell has rearranged, moving an atom of S in TiP₂S₆ by 2.2 Å, and another search could end elsewhere.", "The crystals have begun to react or mix, and the values include that. These atoms have lost at least half of their shortest bonds to their own crystal, and are bonded to the other: 1 S of TiP₂S₆ (from P to Al).", "Alone, the slab of TiP₂S₆ has rearranged, moving an atom of Ti by 1.5 Å. Its bare levels are that slab's, and the work is measured against it."]}, "run_times": ["structure search with the learned potential PET-MAD and D3 (282 atoms): 1,298 s on 16 vCPUs (AMD EPYC).", "r²SCAN+rVV10 potentials and edges of a bulk crystal in our DFT code, 2 runs (8 to 18 atoms): 5 to 48 s each on 16 vCPUs (AMD EPYC, Intel Xeon).", "HSE06 band edges of a bulk crystal in our DFT code, 2 runs (8 to 18 atoms): 7 to 22 s each on 16 vCPUs (AMD EPYC).", "r²SCAN+rVV10 relaxation of a slab in our DFT code, 5 runs (90 to 282 atoms): 59 to 886 s each on 16 vCPUs (AMD EPYC, Intel Xeon).", "r²SCAN+rVV10 single point of a slab in our DFT code, 5 runs (90 to 282 atoms): 26 to 413 s each on 16 vCPUs (AMD EPYC, Intel Xeon)."]}